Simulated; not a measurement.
{"formula": "Ta4CuGe", "space_group": "I422", "property": "Bader charges", "method": {"name": "r²SCAN, with Bader's analysis of the density", "program": "our DFT code", "known_error": "In our tests on over 100 crystals, our DFT code's and VASP's mean charges of an element differed by 0.01 e in the median, and by about 0.3 e at most, in perchlorates, where our DFT code's match a calculation with all the electrons."}, "notes": ["A Bader charge is not an oxidation state: in a salt it's usually smaller, and in an alloy it also counts how the atoms share the space.", "Our own script averages the atoms' charges, and gives any maximum of the density on a bond between two like atoms of a non-metal or metalloid to those atoms.", "Electrons between the atoms, as in an electride, count as an atom's unless the density has a maximum there.", "The values leave out spin–orbit coupling."], "values": {"mean_charges_e": {"Ta": 0.64, "Cu": -1.19, "Ge": -1.38}, "mean_basin_volumes_Å3": {"Ta": 16.6, "Cu": 14.4, "Ge": 17.1}}, "structure": {"cell": {"a": 6.235, "c": 5.023}, "sites": [["Ta", "8j", 0.1574, 0.6574, 0.25], ["Cu", "2a", 0, 0, 0], ["Ge", "2b", 0, 0, 0.5]], "relaxed_in": "r²SCAN", "starting_structure": "a guess, made by putting other elements into another crystal's structure, and relaxing or resizing it with learned potentials"}, "ground_state": {"method": "r²SCAN", "program": "our DFT code", "energy_above_hull_meV_per_atom": 0, "magnetic_order": "none"}, "run_times": {"this_property": ["Our DFT code, r²SCAN single point with Bader charges (6 atoms, 864 k-points): 32 s on 4 vCPUs (AMD EPYC)."]}}